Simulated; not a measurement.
{"series": "Wet etching by H₂O₂ with HCl, as an oxidant, with 3 further water molecules: Ge–H, with SiH₃ or GeH₃ on the centre", "what_changes": "the number of GeH₃ groups on the centre", "about": "These values are gathered from the members' own records, and the series may have further members that aren't given here. A pair of members is compared in the methods that have both. The methods disagree on it if two put it in opposite orders, each by more than any stated margin, and it's otherwise too close to tell if one is within that margin. Signs are counted likewise. A percentage is null where the mean size is within the margin. Agreement between methods doesn't show that they're right.", "quantities": [{"quantity": "the free-energy barrier at 25 °C, in kJ/mol, as the largest rise from the separate reactants, their complex or an intermediate", "methods_and_checks": ["Each cluster is a free molecule, whose name gives the bond that breaks after a dash, or as atoms 1 and 2 of its SMILES, and one step's rate isn't a film's etch rate. The functionals' values are def2-TZVPD single points by PySCF 2.15.1, in SMD water unless another continuum is named, on B3LYP-D4's structures, which a learned potential proposed, and with B3LYP-D4's vibrations. Any CCSD(T) is Psi4 1.11's DLPNO, with MP2's correction to the basis limit and ωB97M-V's solvation. The separate reactants are the cluster alone, and the etchant with its waters, each at 1 mol/L but for water, which is pure. Every method's barrier is along the path whose top is the lowest found by ωB97M-V, though it may start from a minimum beside that path, and every method's highest free energy is on that same path, which needn't be the lowest by the other methods. These calculations missed their check against measurements. ωB97M-V's barriers are 13 kJ/mol (17%) off on average for molecules in water, and order 49 of 53 clearly different pairs rightly, but its differences are about as far off as the measured ones are large. Against films' etch rates it's 27 kJ/mol (30%) off for Si, Ge and their compounds, and 44 (54%) too low for metals' oxides. It orders only 24 of 35 clear pairs of films rightly, and wrongly makes nitride faster than silica in dilute HF, and Ge slower than Si in H₂O₂.", "In our oxidations by peroxides, ωB97M-V is on average 14 kJ/mol (about 12% of the barrier) above CCSD(T) at 100 highest saddles whose O–O is over 1.7 Å, by up to 49, but on average level with it at 292 shorter ones. So a barrier with a long O–O is probably too high, and its choice between two mechanisms with unlike O–O lengths is unreliable.", "The products' complex is the lowest oxidised form that was found, which may lie further steps beyond the last saddle.", "The etchant's parts start together, and the cost of bringing them together from a dilute bath is left out."], "members": [{"member": "Ge(SiH₃)₃–H", "note": "Oxidation in one step. Its zero leaves out the coming together of Cl⁻, H₃O⁺ and H₂O₂ from a dilute bath, whose free energy is +42 kJ/mol by ωB97M-V at 1 mol/L, from three waters round each.", "ωB97M-V": 125.2, "PBE0-D3(BJ)": 105.1, "r²SCAN-D4": 75.3, "LC-ωPBE-D3(BJ)": 144.7, "ωB97M-V in C-PCM": 125.7}, {"member": "Ge(GeH₃)₃–H", "note": "Oxidation in one step. Its zero leaves out the coming together of Cl⁻, H₃O⁺ and H₂O₂ from a dilute bath, whose free energy is +42 kJ/mol by ωB97M-V at 1 mol/L, from three waters round each.", "ωB97M-V": 123.1, "PBE0-D3(BJ)": 102.5, "r²SCAN-D4": 73.0, "LC-ωPBE-D3(BJ)": 142.1, "ωB97M-V in C-PCM": 136.9}], "agreement": {"margin": 4.0, "all methods": {"on_each_member's_sign": {"agree": 2, "disagree": 0}, "on_each_pair's_order": {"agree": 0, "disagree": 0, "too_close_to_tell": 1}}, "PBE0-D3(BJ) against ωB97M-V": {"on_each_member's_sign": {"agree": 2, "disagree": 0}, "on_each_pair's_order": {"agree": 0, "disagree": 0, "too_close_to_tell": 1}, "mean_difference": -20.4, "mean_absolute_difference_as_percent_of_the_mean_size": 16.4, "mean_absolute_difference_in_changes_between_members_as_percent_of_their_mean_size": null}, "r²SCAN-D4 against ωB97M-V": {"on_each_member's_sign": {"agree": 2, "disagree": 0}, "on_each_pair's_order": {"agree": 0, "disagree": 0, "too_close_to_tell": 1}, "mean_difference": -50.0, "mean_absolute_difference_as_percent_of_the_mean_size": 40.3, "mean_absolute_difference_in_changes_between_members_as_percent_of_their_mean_size": null}, "LC-ωPBE-D3(BJ) against ωB97M-V": {"on_each_member's_sign": {"agree": 2, "disagree": 0}, "on_each_pair's_order": {"agree": 0, "disagree": 0, "too_close_to_tell": 1}, "mean_difference": 19.2, "mean_absolute_difference_as_percent_of_the_mean_size": 15.5, "mean_absolute_difference_in_changes_between_members_as_percent_of_their_mean_size": null}, "ωB97M-V in C-PCM against ωB97M-V": {"on_each_member's_sign": {"agree": 2, "disagree": 0}, "on_each_pair's_order": {"agree": 0, "disagree": 0, "too_close_to_tell": 1}, "mean_difference": 7.15, "mean_absolute_difference_as_percent_of_the_mean_size": 5.8, "mean_absolute_difference_in_changes_between_members_as_percent_of_their_mean_size": null}}}, {"quantity": "the path's highest free energy above the separate reactants at 25 °C, in kJ/mol", "methods_and_checks": ["Each cluster is a free molecule, whose name gives the bond that breaks after a dash, or as atoms 1 and 2 of its SMILES, and one step's rate isn't a film's etch rate. The functionals' values are def2-TZVPD single points by PySCF 2.15.1, in SMD water unless another continuum is named, on B3LYP-D4's structures, which a learned potential proposed, and with B3LYP-D4's vibrations. Any CCSD(T) is Psi4 1.11's DLPNO, with MP2's correction to the basis limit and ωB97M-V's solvation. The separate reactants are the cluster alone, and the etchant with its waters, each at 1 mol/L but for water, which is pure. Every method's barrier is along the path whose top is the lowest found by ωB97M-V, though it may start from a minimum beside that path, and every method's highest free energy is on that same path, which needn't be the lowest by the other methods. These calculations missed their check against measurements. ωB97M-V's barriers are 13 kJ/mol (17%) off on average for molecules in water, and order 49 of 53 clearly different pairs rightly, but its differences are about as far off as the measured ones are large. Against films' etch rates it's 27 kJ/mol (30%) off for Si, Ge and their compounds, and 44 (54%) too low for metals' oxides. It orders only 24 of 35 clear pairs of films rightly, and wrongly makes nitride faster than silica in dilute HF, and Ge slower than Si in H₂O₂.", "In our oxidations by peroxides, ωB97M-V is on average 14 kJ/mol (about 12% of the barrier) above CCSD(T) at 100 highest saddles whose O–O is over 1.7 Å, by up to 49, but on average level with it at 292 shorter ones. So a barrier with a long O–O is probably too high, and its choice between two mechanisms with unlike O–O lengths is unreliable.", "The products' complex is the lowest oxidised form that was found, which may lie further steps beyond the last saddle.", "The etchant's parts start together, and the cost of bringing them together from a dilute bath is left out."], "members": [{"member": "Ge(SiH₃)₃–H", "ωB97M-V": 125.2, "PBE0-D3(BJ)": 105.1, "r²SCAN-D4": 75.3, "LC-ωPBE-D3(BJ)": 144.7, "ωB97M-V in C-PCM": 125.7}, {"member": "Ge(GeH₃)₃–H", "ωB97M-V": 123.1, "PBE0-D3(BJ)": 102.5, "r²SCAN-D4": 73.0, "LC-ωPBE-D3(BJ)": 142.1, "ωB97M-V in C-PCM": 136.9}], "agreement": {"margin": 4.0, "all methods": {"on_each_member's_sign": {"agree": 2, "disagree": 0}, "on_each_pair's_order": {"agree": 0, "disagree": 0, "too_close_to_tell": 1}}, "PBE0-D3(BJ) against ωB97M-V": {"on_each_member's_sign": {"agree": 2, "disagree": 0}, "on_each_pair's_order": {"agree": 0, "disagree": 0, "too_close_to_tell": 1}, "mean_difference": -20.4, "mean_absolute_difference_as_percent_of_the_mean_size": 16.4, "mean_absolute_difference_in_changes_between_members_as_percent_of_their_mean_size": null}, "r²SCAN-D4 against ωB97M-V": {"on_each_member's_sign": {"agree": 2, "disagree": 0}, "on_each_pair's_order": {"agree": 0, "disagree": 0, "too_close_to_tell": 1}, "mean_difference": -50.0, "mean_absolute_difference_as_percent_of_the_mean_size": 40.3, "mean_absolute_difference_in_changes_between_members_as_percent_of_their_mean_size": null}, "LC-ωPBE-D3(BJ) against ωB97M-V": {"on_each_member's_sign": {"agree": 2, "disagree": 0}, "on_each_pair's_order": {"agree": 0, "disagree": 0, "too_close_to_tell": 1}, "mean_difference": 19.2, "mean_absolute_difference_as_percent_of_the_mean_size": 15.5, "mean_absolute_difference_in_changes_between_members_as_percent_of_their_mean_size": null}, "ωB97M-V in C-PCM against ωB97M-V": {"on_each_member's_sign": {"agree": 2, "disagree": 0}, "on_each_pair's_order": {"agree": 0, "disagree": 0, "too_close_to_tell": 1}, "mean_difference": 7.15, "mean_absolute_difference_as_percent_of_the_mean_size": 5.8, "mean_absolute_difference_in_changes_between_members_as_percent_of_their_mean_size": null}}}]}